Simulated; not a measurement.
{"formula": "LiAc4PtO8", "space_group": "Cmmm", "property": "a calculation that gave no result", "of": {"calculation": "magnetocrystalline anisotropy", "settings": {"functional": "r2SCAN", "self-consistent": false}}, "method": {"name": "magnetocrystalline anisotropy, for the crystal as relaxed in r²SCAN", "program": "dft"}, "notes": ["The remaining notes are on the crystal's structure and ground state.", "With spin–orbit coupling a gap in r²SCAN is usually too narrow, so it needn't be nearer the real one than the gap without.", "The magnetic orders were compared without spin–orbit coupling, which is strong on Pt, and can change which is lowest.", "r²SCAN can choose the wrong magnetic order, or give one to a crystal that really has none."], "caution": "The crystal's structure or ground state is in some doubt; see the notes after the results.", "structure": {"cell": {"a": 5.857, "b": 13.137, "c": 5.861}, "sites": [["Li", "2a", 0, 0, 0], ["Pt", "2c", 0.5, 0, 0.5], ["Ac", "4i", 0, 0.3524, 0], ["Ac", "4j", 0, 0.1488, 0.5], ["O", "8m", 0.25, 0.25, 0.2482], ["O", "8o", 0.2578, 0, 0.2583]], "relaxed_in": "r²SCAN", "starting_structure": "a guess, made by putting other elements into another crystal's structure, and relaxing or resizing it with learned potentials"}, "ground_state": {"method": "r²SCAN", "program": "dft", "energy_above_hull_meV_per_atom": 0, "magnetic_order": "antiferromagnetic"}, "notes_on_the_results": {"notes": ["The anisotropy is not settled, since second variation couldn't be solved, and self-consistent runs alone aren't made for an order of so low a symmetry. The finest k-mesh has 36 points, with a smearing of 0.05 eV.", "The remaining notes are on the crystal's structure and ground state.", "The ground state's band edges weren't searched for again with spin–orbit coupling, so its gap with that may be too wide.", "Without a U, the gap in r²SCAN of a compound with moments on an open d shell can be several times too narrow."]}, "run_times": {"this_calculation": ["r²SCAN single point with force-theorem magnetic anisotropy, stopped by an error (28 atoms, 36 k-points, spin-polarised): 1.9 min on 16 vCPUs (Intel Xeon).", "r²SCAN single point (28 atoms, 36 k-points, spin-polarised): 67 s on 16 vCPUs (Intel Xeon).", "pymatgen, Ewald sums of magnetic dipoles: 1 s on 4 vCPUs (AMD EPYC).", "Together these used 49 vCPU-minutes."]}}